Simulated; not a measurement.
{"property": "local vibrational modes of a defect", "host": "zircon, ZrSiO₄", "formula": "ZrSiO4", "defect": "a vacancy of Zr paired with an interstitial H", "symbol": "v_Zr–H_i", "charge": "-1", "space_group_of_the_host": "I4_1/amd", "series": ["Local modes of an interstitial H paired with another defect, in zircon, ZrSiO₄", "Local modes of v_Zr–H_i in zircon, ZrSiO₄, by charge", "Local modes of v_Zr–H_i(-1) across hosts"], "method": "Every value is calculated by DFT, and not measured, in the plane-wave PAW program VASP 6.6.1, and is in the meta-GGA r²SCAN unless it's under another method's name. The cell has 96 sites, on the lattice of r²SCAN in our DFT code, with one mean-value k-point, a cutoff of 500 eV and the PAW files H_GW, O_GW_new, Si and Zr_sv_GW. Its charge has a uniform background, and its forces no correction for that. Each run began with a rough one in PBEsol, from neutral atoms, whose mismatch in charge can set off a BRMIX warning there. The form and spin that it starts from were the lowest at this charge in HSE06, in a search of many sites, shapes and spins in our DFT code, on an earlier build, in which this charge is stable for some Fermi levels. That leaves out states whose carrier spreads into the host's bands. Such a search misses a lower form in about 4% of cases. r²SCAN relaxed that start, and moved each light atom (H#2 and O#1) by ±0.02 Å along three axes. The other force constants began as the perfect supercell's in r²SCAN, with guessed springs for new bonds. Those that a local mode needs were then calculated, by further moves along it, until at least 95% of it lay along calculated moves. That analysis is by our own code. To compare methods, the screened hybrid HSE06 and the GGAs PBEsol and RPBE were each set to relax the defect in that cell, and to move it there along the highest of those modes, up to three (only the highest of a degenerate set), allowing for a small change in their shape. All keep that one lattice. Each method's own would change its values. A stretch's anharmonic levels solve Schrödinger's equation on r²SCAN's curve along that mode alone. That leaves out its coupling to bends, rotation and the neighbours' own motion, which matters most for H between two atoms or in a strong hydrogen bond. There is no dispersion term, spin–orbit coupling, temperature or zero-point expansion of the lattice.", "lab_check": "For modes of H, r²SCAN passed a check against 43 measured lines, mostly stretches, in Si, Ge, III–V and II–VI compounds and oxides. Taking the anharmonic fundamental where one is given, it was 3.3% off on average and 12% at worst, and its changes between defects in one host were 15% off, with the right sign in all 61 that were over 3%. Ten of those stretches have only a harmonic value, which was 5% too high on average. With the same anharmonic shifts, HSE06 was about 4% off (mostly too high), PBEsol 6% (mostly too low) and RPBE 3%. For modes of heavier atoms, r²SCAN passed a check against 45 measured lines in semiconductors, with none in an oxide. It found no mode for one. Its harmonic values of the rest were 2.0% off on average and 9% at worst, and its changes between defects in one host were 8% off, with the right sign in 269 of the 270 that were over 3%. HSE06 was about 2% off, and PBEsol and RPBE 3 to 4% too low. Over both H and heavier atoms, 45 isotope shifts were 4.6% off. Most of the measured lines were read in abstracts, reviews and tables, and no mode in a gap of the host's bands was among them.", "known_error": "In 95 defects in oxides, nitrides and other crystals with wide gaps, a cell of about twice this size changed local modes by 0.5% on average and 2.6% at most, but for one that relaxed otherwise. A 2×2×2 k-mesh changed those of about 120 defects by 0.2% on average and 3% at most. Harder PAW files at 950 eV changed 115 defects' modes by 0.5% on average and 7% at most. Moving every atom changed three defects' by at most 0.2%. A mode near a band's edge can count as local in one cell and not in another, and one can be missed if it's weakly localised, above all in a gap, or if it lies mostly on a displaced neighbour. Under 1,000 cm⁻¹ HSE06's values, which come from its forces, are now and then rough. ", "definitions": "A local mode here lies outside the perfect crystal's phonon bands (over 1% above their top, or in a gap and 2.5% clear of them), and has at least 30% of its kinetic energy on the light atoms and their neighbours. The defect's other atoms may have modes of their own, which are given apart, and only where they were calculated and lie over 2% above the bands. The point group is that of the atoms within about 3 Å of the defect, to 0.05 Å. Modes that it makes degenerate are given as one, at their mean, since the cell's shape and its k-points can split them, and can lower the point group too. Wavenumbers are harmonic unless they're called anharmonic, and are for each element's commonest isotope. Whether a mode shows in infrared absorption or Raman scattering isn't calculated. A light atom's force constants and own wavenumbers are with every other atom held, along its three principal axes, and aren't lines of a spectrum. Its quartiles are those of the wavenumbers among which its kinetic energy along that axis is shared once all atoms move. Inside the host's bands these are rough, since they rest mostly on the perfect crystal's force constants, and are no sharp lines. A small v is a vacancy.", "structure_in_r²SCAN": {"shape": "One H lies between the sites, with 1 O at 0.98 Å. An 8-fold site of Zr is empty, 1.40 Å from the H. Of the host's other atoms, these have drawn together: O–O from 2.85 to 1.49 Å.", "point_group": "C1", "atoms_Å": {"O#1": "0.000 0.000 0.000", "H#2": "2.260 1.041 -2.446", "O#3": "3.149 0.650 -2.338", "O#4": "0.666 -0.949 -0.929", "Si#5": "1.202 0.522 1.103", "Zr#6": "-2.257 0.598 -0.515", "O#7": "1.133 1.882 -3.979", "Si#8": "0.941 -2.499 -0.287"}, "largest_force_left_eV/Å": 0.01}, "electrons_in_r²SCAN": {"net_spin_μB": 0, "least_gap_within_one_spin_at_the_k_point_eV": 3.77, "energies_of_other_net_spins_above_it_unrelaxed_eV": {"2 μB": 3.32}}, "top_of_the_host's_phonon_bands_in_r²SCAN": "1104 cm⁻¹, from the force constants of a perfect cell of 180 sites. Those lack the long-range field of the longest longitudinal optical waves, which may lie higher, or in a gap. Without that field a gap among the optical bands can also close, and a mode in it then isn't listed.", "local_modes": [{"r²SCAN_wavenumber_cm⁻¹": 3527, "degeneracy": 1, "lies": "220% above the host's phonon bands", "motion": "It mainly stretches O#3–H#2.", "shares_of_its_kinetic_energy": {"H#2": 0.94, "O#3": 0.06}, "moves_for_a_longest_of_1": {"H#2": "-0.92 0.38 -0.09", "O#3": "0.06 -0.02 0.01"}, "changes_of_bonds_with_those_moves": {"H#2–O#3": 1.06}, "direction_of_H#2's_move": "85° from the c axis", "isotopes_in_r²SCAN": [{"change": "D in place of H at H#2", "wavenumber_cm⁻¹": 2572, "shift_cm⁻¹": -955.5, "ratio_of_H's_to_D's": 1.372}, {"change": "¹⁸O in place of ¹⁶O at O#3", "wavenumber_cm⁻¹": 3515, "shift_cm⁻¹": -11.8}], "anharmonic_in_r²SCAN": {"fundamental_cm⁻¹": 3321, "change_from_the_harmonic_%": -5.8, "first_overtone_cm⁻¹": 6424, "fundamental_with_D_cm⁻¹": 2464, "ratio_of_H's_to_D's": 1.348, "change_in_O#3–H#2_in_Å_and_energy_in_eV": ["-0.255 2.891", "-0.128 0.492", "0.000 0.000", "0.128 0.261", "0.255 0.782", "0.383 1.327", "0.511 1.794"], "notes": ["Of the terms that are left out, the neighbours' giving way to its mean pull would by itself lower it by roughly 2%."]}, "by_method_cm⁻¹": {"r²SCAN": 3527, "HSE06": 3599, "PBEsol": 3313, "RPBE": 3441}, "methods'_range_as_%_of_their_mean": 8.2}, {"r²SCAN_wavenumber_cm⁻¹": 766, "degeneracy": 1, "lies": "in the gap between the host's phonon bands, from 676 to 869 cm⁻¹", "motion": "It mainly stretches Si#5–O#1.", "shares_of_its_kinetic_energy": {"O#1": 0.58, "Si#5": 0.27, "O#4": 0.07}, "moves_for_a_longest_of_1": {"O#1": "-0.83 -0.12 -0.55", "H#2": "0.01 0.04 -0.15", "O#4": "0.14 -0.30 0.09", "Si#5": "0.43 0.01 0.27", "Si#8": "-0.01 0.13 -0.05"}, "changes_of_bonds_with_those_moves": {"O#1–O#4": 0.14, "O#1–Si#5": 1.45, "O#1–Zr#6": -0.87}, "direction_of_O#1's_move": "57° from the c axis", "isotopes_in_r²SCAN": [{"change": "¹⁸O in place of ¹⁶O at O#1", "wavenumber_cm⁻¹": 741, "shift_cm⁻¹": -25.2}, {"change": "³⁰Si in place of ²⁸Si at Si#5", "wavenumber_cm⁻¹": 759, "shift_cm⁻¹": -6.7}], "by_method_cm⁻¹": {"r²SCAN": 766, "HSE06": 772, "PBEsol": 745, "RPBE": 752}, "methods'_range_as_%_of_their_mean": 3.6}, {"r²SCAN_wavenumber_cm⁻¹": 715, "degeneracy": 1, "lies": "in the gap between the host's phonon bands, from 676 to 869 cm⁻¹, but so near them that the longest longitudinal optical waves, which the cell lacks, may reach it", "shares_of_its_kinetic_energy": {"O#4": 0.38, "Si#8": 0.28, "O#1": 0.18}, "moves_for_a_longest_of_1": {"O#1": "-0.46 0.35 0.36", "H#2": "0.15 0.37 0.17", "O#4": "0.20 0.38 -0.90", "Si#5": "0.14 0.01 0.07", "Si#8": "0.02 -0.54 0.36"}, "changes_of_bonds_with_those_moves": {"O#1–O#4": 1.06, "O#1–Si#5": 0.13, "O#1–Zr#6": -0.44}, "isotopes_in_r²SCAN": [{"change": "¹⁸O in place of ¹⁶O at O#1", "wavenumber_cm⁻¹": 707, "shift_cm⁻¹": -7.6}], "by_method_cm⁻¹": {"r²SCAN": 715, "HSE06": 728, "PBEsol": 702, "RPBE": 697}, "methods'_range_as_%_of_their_mean": 4.4}], "light_atoms_in_r²SCAN": [{"atom": "H#2", "neighbours_Å": {"O#3": 0.977}, "nearest_N_O_or_F_that_it_faces": "O#7, at 2.08 Å from it and 2.88 Å from O#3, with an angle of 137° at the H", "principal_axes": [{"axis": "-0.92 0.38 -0.09", "force_constant_eV/Å²": 43.4, "own_wavenumber_cm⁻¹": 3422, "quartiles_cm⁻¹": [3530, 3530, 3530]}, {"axis": "-0.16 -0.15 0.98", "force_constant_eV/Å²": 2.75, "own_wavenumber_cm⁻¹": 862, "quartiles_cm⁻¹": [890, 910, 940]}, {"axis": "0.36 0.91 0.20", "force_constant_eV/Å²": 1.2, "own_wavenumber_cm⁻¹": 570, "quartiles_cm⁻¹": [510, 560, 630]}], "harmonic_zero_point_energy_saved_by_D_meV": 85}, {"atom": "O#1", "neighbours_Å": {"O#4": 1.486, "Si#5": 1.713, "Zr#6": 2.391}, "principal_axes": [{"axis": "-0.44 -0.42 -0.79", "force_constant_eV/Å²": 28.1, "own_wavenumber_cm⁻¹": 691, "quartiles_cm⁻¹": [440, 770, 770]}, {"axis": "0.85 -0.48 -0.22", "force_constant_eV/Å²": 21.8, "own_wavenumber_cm⁻¹": 609, "quartiles_cm⁻¹": [330, 560, 770]}, {"axis": "-0.28 -0.77 0.57", "force_constant_eV/Å²": 5.99, "own_wavenumber_cm⁻¹": 319, "quartiles_cm⁻¹": [240, 290, 350]}]}], "bonds_by_method_Å": {"H#2–O#3": {"r²SCAN": 0.977, "HSE06": 0.974, "PBEsol": 0.995, "RPBE": 0.983}, "H#2···O#7": {"r²SCAN": 2.08, "HSE06": 2.081, "PBEsol": 2.022, "RPBE": 2.042}, "O#1–O#4": {"r²SCAN": 1.486, "HSE06": 1.447, "PBEsol": 1.475, "RPBE": 1.499}}, "host_crystal": {"primitive_cell_Å": ["3.3114 3.3114 2.9940", "-3.3114 -3.3114 2.9940", "3.3114 -3.3114 -2.9940"], "supercell_matrices": {"96 sites": [[2, 0, 0], [0, 2, 0], [0, 0, 2]]}}, "run_times": ["r²SCAN relaxation, force constants and local modes, in VASP, in the small cell (96 atoms): 8,841 s on 16 vCPUs (Intel Xeon).", "HSE06 relaxation and displacements, in VASP, in the small cell (96 atoms): 6,387 s on 32 vCPUs (Intel Xeon).", "PBEsol relaxation and displacements, in VASP, in the small cell (96 atoms): 739 s on 16 vCPUs (Intel Xeon).", "RPBE relaxation and displacements, in VASP, in the small cell (96 atoms): 668 s on 16 vCPUs (AMD EPYC).", "r²SCAN single point at another spin, in VASP, in the small cell (96 atoms): 363 s on 16 vCPUs (AMD EPYC)."]}